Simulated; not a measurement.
{"series": "The 180° wall on (010), with the tetragonal pattern reversed and the polar layers in register, which is locally Pbca, moving so that the threefold oxygens pass through the cations' plane, into the next tetrahedron along c, in Hf₀.₅Zr₀.₅O₂ (ordered, in planes that alternate along c), on its own relaxed lattice, with a defect at (0, 0, 0) and (0.25, −0.25, 0.25) of the non-polar parent's cell, in a supercell of 168 sites", "what_changes": "the defect", "about": "These values are gathered from the members' own records, and the series may have further members that aren't given here. A pair of members is compared in the methods that have both. The methods disagree on it if two put it in opposite orders, each by more than any stated margin, and it's otherwise too close to tell if one is within that margin. Signs are counted likewise. A percentage is null where the mean size is within the margin. Agreement between methods doesn't show that they're right.", "quantities": [{"quantity": "the defect's binding energy to the wall, in eV", "methods_and_checks": ["Plane-wave PAW DFT at 0 K in the DFT code. The structures are r²SCAN+rVV10's, and the other methods are single points on those, scaled to their own lattices. No measured binding energy was found. In cells of 1.5 to 2.25 times the area, those of 54 cases in wurtzites changed on average by 7% of their mean size (one more took another form), three in PbTiO₃ by 27% and nine in HfO₂ by 23%."], "members": [{"member": "Al in place of Hf paired with a vacancy of O, with a charge of +1", "r²SCAN+rVV10": -0.002, "r²SCAN": -0.001, "PBEsol": -0.002, "LDA": -0.002, "HSE06": -0.002}, {"member": "Ca in place of Hf paired with a vacancy of O, neutral", "r²SCAN+rVV10": 0.083, "r²SCAN": 0.09, "PBEsol": 0.084, "LDA": 0.079, "HSE06": 0.085}, {"member": "Gd in place of Hf paired with a vacancy of O, with a charge of +1", "r²SCAN": 0.049, "PBEsol": 0.046, "LDA": 0.044, "HSE06": 0.04}, {"member": "La in place of Hf paired with a vacancy of O, with a charge of +1", "note": "Deep in A the search also found a form that is 0.79 eV lower in r²SCAN+rVV10. It isn't counted, since an atom had hopped or too much of the host had moved, so the form that is counted is only metastable. Deep in B the search also found a form that is 0.80 eV lower in r²SCAN+rVV10. It isn't counted, since an atom had hopped or too much of the host had moved, so the form that is counted is only metastable. Beside the wall the search also found a form that is 0.69 eV under the lowest place in r²SCAN+rVV10. It isn't counted, since an atom had hopped or too much of the host had moved.", "r²SCAN+rVV10": 0.07, "r²SCAN": 0.069, "PBEsol": 0.066, "LDA": 0.065, "HSE06": 0.063}, {"member": "Mg in place of Hf paired with a vacancy of O, neutral", "r²SCAN+rVV10": 0.029, "r²SCAN": 0.037, "PBEsol": 0.037, "LDA": 0.032, "HSE06": 0.032}, {"member": "Sc in place of Hf paired with a vacancy of O, with a charge of +1", "r²SCAN+rVV10": 0.003, "r²SCAN": 0.006, "PBEsol": 0.007, "LDA": 0.003, "HSE06": 0.003}, {"member": "Si in place of Hf paired with a vacancy of O, neutral", "note": "Deep in A the defect shifted 1 of the rows beside it by over a third of a reversal. Deep in B the defect shifted 1 of the rows beside it by over a third of a reversal. ", "r²SCAN+rVV10": -0.027, "r²SCAN": -0.027, "PBEsol": -0.023, "LDA": -0.023, "HSE06": -0.027}, {"member": "Sr in place of Hf paired with a vacancy of O, neutral", "r²SCAN": 0.126, "PBEsol": 0.119, "LDA": 0.116, "HSE06": 0.124}, {"member": "Ta in place of Hf paired with N in place of O, neutral", "r²SCAN+rVV10": 0.083, "r²SCAN": 0.087, "PBEsol": 0.08, "LDA": 0.079, "HSE06": 0.089}, {"member": "Y in place of Hf paired with a vacancy of O, with a charge of +1", "r²SCAN+rVV10": 0.031, "r²SCAN": 0.035, "PBEsol": 0.033, "LDA": 0.031, "HSE06": 0.024}]}, {"quantity": "the barrier of the step through the defect, as the mean of its two directions, less the clean wall's, in eV"}, {"quantity": "the highest climb to pass the defect, in the harder direction, less the clean wall's barrier, in eV"}]}